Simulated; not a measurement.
{"property": "nucleation of a metal on a surface: a small cluster, flat against heaped", "metal": "Mn", "atoms": 2, "substrate": "monolayer MoS₂", "series": ["Mn clusters on monolayer MoS₂, by the number of atoms", "Clusters of 2 atoms on monolayer MoS₂, by the metal", "Clusters of 2 Mn atoms, by the substrate"], "slab": "It's one free-standing layer. Its cell has 48 atoms.", "method": "Plane-wave PAW DFT in our DFT code, with a dipole correction, a 2×2 k-mesh and 0.03 eV of Gaussian smearing, from which the energies are extrapolated to none. r²SCAN+rVV10 (cutoff 510 eV) chose the structures. PBEsol (420 eV) and rev-vdW-DF2 (420 eV) relaxed those again wherever they give a value, with no wider search. Each of these has its own lattice constant. HSE06+D3(BJ) (420 eV) gives single points on r²SCAN+rVV10's structures. In our DFT code each final energy had a search for lower electronic states with collinear spins, which doesn't try every magnetic order. There is no spin–orbit, zero-point or thermal term, and no vibrations were calculated. The free atom is in each method's lowest state, which needn't be the real atom's.", "search": "The learned potentials PET-MAD-S v1.6.0 and PET-OMat-S v1.0.0 (with D3) and a third one relaxed 350 random, grown and altered starts, and any that split or came within 4.3 Å of its periodic image was dropped. r²SCAN+rVV10 at 450 eV on a 1×1 k-mesh shifted off Γ began to relax 18 of their low structures, and went on with 8, of which 4 had the full settings. A potential also chose some of the relaxations' steps, but every structure here ends on DFT's own forces (at most 0.06 eV/Å, or 0.08 in the other relaxed methods). In PBEsol and rev-vdW-DF2 the lone adatom is a lower one, at another site or spin than the one that is printed, from a separate search for its diffusion in the same cell. The clusters had no such search, so that is left out of the agreement on the binding's sign.", "definitions": "A cluster is heaped if an atom sits on top of others, or stands over 1.2 Å above one and clearly further from the slab, so an upright one counts. Any other is called flat, and can be tilted, puckered or even three-dimensional. Either may be a saddle. One under which a bond of the slab has parted counts apart, as reacted. Reactions, alloying and defects weren't searched for. But for their difference, the energies are of the lower of flat and heaped, and a positive binding is a gain.", "known_errors": "This method missed our own marks against measurements. In r²SCAN+rVV10, dimers' binding on metals had a median error of 47% (0.09 eV; always guessing the measured median gives 34%), too strong in 6 of 14, with the right sign in 10 of 11 changes over 0.1 eV. Lone atoms' binding, nearly all on metals, had a median error of 26% (0.53 eV; always guessing the measured median gives 15%), too strong in 21 of 26, with the right sign in 48 of 62 changes over 0.1 eV. Whether the flat cluster of six is the lower gave the observed wetting in 50 of 59 pairs, and wrongly said 'wets' in 9 and 'does not wet' in 0, while guessing that metals alone are wetted gets 50. No nitride, silica or passivated face was among these. A search of twice the effort from another seed, on 25 random pairs of this sort, ended over 0.1 eV lower for 8 of 129 structures and as much higher for 1 (by at most 1.2 eV, or 11% of that one's binding against free atoms). It found 6 forms that the first hadn't, and missed 3. With a denser mesh (and a metal one layer thicker) or a wider sheet, the binding per atom of 12 clusters of four against free atoms moved by at most 0.09 eV (2%). Heaped less flat moved by at most 0.11 eV (10% of its mean size), but for one case whose new search missed the lowest heap, by 2.0 eV.", "doubts": ["Some of these results are doubtful; see the notes after them."], "energies_eV": {"heaped less flat, for the whole cluster (positive if flat is lower)": {"r²SCAN+rVV10": 0.57, "PBEsol": 0.8, "rev-vdW-DF2": 0.4, "HSE06+D3(BJ)": 0.74}, "binding per atom, against lone adatoms": {"r²SCAN+rVV10": 0.35, "PBEsol": 0.39, "rev-vdW-DF2": 0.36, "HSE06+D3(BJ)": 0.16}, "binding of the last atom, against a lone adatom": {"r²SCAN+rVV10": 0.7, "PBEsol": 0.78, "rev-vdW-DF2": 0.72, "HSE06+D3(BJ)": 0.32}, "binding per atom, against free atoms": {"r²SCAN+rVV10": 1.4, "PBEsol": 2.05, "rev-vdW-DF2": 1.51, "HSE06+D3(BJ)": 1.09}}, "agreement_on_the_sign": {"heaped less flat, for the whole cluster (positive if flat is lower)": "all 4 methods agree", "binding per atom, against lone adatoms": "all 2 methods agree"}, "reacted_over_the_lowest_intact_in_r²SCAN+rVV10_eV": -2.17, "structures_in_r²SCAN+rVV10": {"surface_cell_ang": [[12.69, 0.0], [6.34, 10.99]], "flat": {"shape": "a line", "raised_atoms": 0, "distances_between_neighbours_ang": [2.82], "each_atom's_nearest_in_the_slab_ang": ["S 2.24, S 2.37, S 2.47", "S 2.24, S 2.37, S 2.47"], "heights_over_the_clean_slab's_highest_atom_but_H_ang": [1.48, 1.48], "largest_move_of_a_slab_atom_but_H_ang": 0.26, "bader_charge_e": 1.49, "atoms'_Hirshfeld_moments_muB": [4.3, 4.3], "moment_of_the_cell_muB": 8.0, "highest_filled_and_lowest_empty_level_on_the_mesh_from_the_vacuum_eV": [-4.2, -3.9], "binding_within_the_cluster_lifted_off_and_frozen_eV": 0.5, "binding_of_that_frozen_cluster_to_the_slab_eV": 2.29, "distance_to_its_periodic_image_ang": 9.9, "atoms_from_its_middle_ang": ["Mn 1.41 0.00 0.00", "Mn -1.41 0.00 0.00"], "nearest_slab_atoms_ang": ["S 0.00 1.15 -1.31", "S 1.60 -1.89 -1.42", "S -1.60 -1.89 -1.42", "S -3.18 0.96 -1.43", "S 3.19 0.96 -1.43", "Mo -1.56 0.02 -3.01", "Mo 1.56 0.02 -3.01"]}, "heaped": {"shape": "a line", "raised_atoms": 1, "distances_between_neighbours_ang": [2.44], "each_atom's_nearest_in_the_slab_ang": ["S 3.95", "S 2.20, S 2.20, S 2.20"], "heights_over_the_clean_slab's_highest_atom_but_H_ang": [3.55, 1.11], "largest_move_of_a_slab_atom_but_H_ang": 0.16, "bader_charge_e": 0.91, "atoms'_Hirshfeld_moments_muB": [5.0, -3.2], "moment_of_the_cell_muB": 2.0, "highest_filled_and_lowest_empty_level_on_the_mesh_from_the_vacuum_eV": [-3.95, -3.27], "binding_within_the_cluster_lifted_off_and_frozen_eV": 0.55, "binding_of_that_frozen_cluster_to_the_slab_eV": 1.68, "distance_to_its_periodic_image_ang": 12.7, "atoms_from_its_middle_ang": ["Mn 0.00 0.00 1.22", "Mn 0.00 0.00 -1.22"], "nearest_slab_atoms_ang": ["S 0.01 1.95 -2.22", "S -1.69 -0.98 -2.22", "S 1.70 -0.98 -2.22", "Mo -1.57 0.91 -3.82", "Mo 0.01 -1.83 -3.82", "Mo 1.59 0.91 -3.82"]}, "reacted": {"shape": "a line", "distances_between_neighbours_ang": [2.76], "each_atom's_nearest_in_the_slab_ang": ["S 2.25", "S 2.18, S 2.41, S 2.41"], "heights_over_the_clean_slab's_highest_atom_but_H_ang": [0.43, 1.6], "slab_bonds_parted": {"Mo–S": 3}, "largest_move_of_a_slab_atom_but_H_ang": 2.61, "bader_charge_e": 1.91, "atoms'_Hirshfeld_moments_muB": [3.9, -4.3], "moment_of_the_cell_muB": -2.0, "highest_filled_and_lowest_empty_level_on_the_mesh_from_the_vacuum_eV": [-5.63, -4.71], "distance_to_its_periodic_image_ang": 10.7, "atoms_from_its_middle_ang": ["Mn -1.09 0.63 -0.58", "Mn 1.09 -0.63 0.58"], "nearest_slab_atoms_ang": ["S -0.59 0.35 1.59", "S 2.53 0.39 -1.04", "S 0.93 -2.39 -1.05", "S -3.73 0.38 -1.09", "Mo -2.24 -0.54 -2.73", "Mo -0.65 2.22 -2.72", "S -2.19 3.05 -1.09", "Mo 0.90 -0.52 -2.60", "S -2.21 -2.32 -1.10", "S 0.91 3.08 -1.10"]}}, "states_in_HSE06+D3(BJ)": {"flat": {"moment_of_the_cell_muB": 8.0, "highest_filled_and_lowest_empty_level_on_the_mesh_from_the_vacuum_eV": [-4.25, -3.62]}, "heaped": {"moment_of_the_cell_muB": 2.0, "highest_filled_and_lowest_empty_level_on_the_mesh_from_the_vacuum_eV": [-3.86, -3.0]}, "clean slab": {"band_edges_from_the_vacuum_on_a_3x3_mesh_through_Gamma_eV": [-6.38, -4.23]}, "D3's_part_of_heaped_less_flat_which_can_jump_with_coordination_eV": 0.23}, "lone_adatom": {"binding_against_the_free_atom_eV": {"r²SCAN+rVV10": 1.05, "PBEsol": 1.66, "rev-vdW-DF2": 1.15, "HSE06+D3(BJ)": 0.93}, "in_r²SCAN+rVV10": {"each_atom's_nearest_in_the_slab_ang": ["S 2.50, S 2.50, S 2.50"], "heights_over_the_clean_slab's_highest_atom_but_H_ang": [1.68], "largest_move_of_a_slab_atom_but_H_ang": 0.07, "bader_charge_e": 0.77, "atoms'_Hirshfeld_moments_muB": [5.2], "moment_of_the_cell_muB": 5.0, "highest_filled_and_lowest_empty_level_on_the_mesh_from_the_vacuum_eV": [-4.05, -3.93]}}, "free_atom's_unpaired_electrons": {"r²SCAN+rVV10": 5.0, "PBEsol": 5.0, "rev-vdW-DF2": 5.0, "HSE06+D3(BJ)": 5.0, "r²SCAN+rVV10 in VASP": 5.0}, "clean_slab_in_r²SCAN+rVV10": {"band_edges_from_the_vacuum_on_a_3x3_mesh_through_Gamma_eV": [-6.16, -4.39]}, "notes_on_the_results": {"doubts": ["With 2 Mn a reacted structure lies lower in r²SCAN+rVV10, so the intact ones that the energies use are only metastable."]}, "run_times": ["relaxations with a learned potential, and not DFT, 6 runs (49 to 50 atoms): 1 to 7 s each on one shared H100.", "search for a cluster's structures on the learned potential PET-MAD-S v1.6.0, 2 runs (49 to 50 atoms): 60 to 181 s each on 8 vCPUs (AMD EPYC, Intel Xeon).", "search for a cluster's structures on the learned potential PET-OMat-S v1.0.0, 2 runs (49 to 50 atoms): 52 to 120 s each on 8 vCPUs (AMD EPYC, Intel Xeon).", "r²SCAN+rVV10 points of a first look at a cluster, in our DFT code, 8 runs (49 to 50 atoms): 67 to 475 s each on 8 vCPUs (AMD EPYC, Intel Xeon).", "r²SCAN+rVV10 points of a first look at a cluster (first steps chosen on PET-MAD-S v1.6.0, corrected to them), in our DFT code, 10 runs (49 to 50 atoms): 101 to 402 s each on 8 vCPUs (AMD EPYC, AMD EPYC 9755, Intel Xeon).", "r²SCAN+rVV10 points of a first look at a cluster (first steps chosen on PET-OMat-S v1.0.0, corrected to them), in our DFT code, 6 runs (49 to 50 atoms): 99 to 246 s each on 8 vCPUs (AMD EPYC, AMD EPYC 9755, Intel Xeon).", "r²SCAN+rVV10 points that relax a cluster (first steps chosen on PET-MAD-S v1.6.0, corrected to them), in our DFT code, 4 runs (49 to 50 atoms): 48 to 422 s each on 8 vCPUs (AMD EPYC).", "r²SCAN+rVV10 points that relax a cluster (first steps chosen on PET-OMat-S v1.0.0, corrected to them), in our DFT code, 5 runs (49 to 50 atoms): 61 to 268 s each on 8 vCPUs (AMD EPYC, Intel Xeon).", "r²SCAN+rVV10 points that relax a cluster, in our DFT code, 3 runs (49 to 50 atoms): 66 to 250 s each on 8 vCPUs (AMD EPYC, AMD EPYC 9755, Intel Xeon).", "r²SCAN+rVV10 points that relax a cluster, with the search for lower states (first steps chosen on PET-MAD-S v1.6.0, corrected to them), in our DFT code, 2 runs (50 atoms): 224 to 690 s each on 16 vCPUs (AMD EPYC 9R45, Intel Xeon).", "r²SCAN+rVV10 points that relax a cluster, with the search for lower states (first steps chosen on PET-OMat-S v1.0.0, corrected to them), in our DFT code, 3 runs (49 to 50 atoms): 271 to 530 s each on 16 vCPUs (AMD EPYC, Intel Xeon).", "PBEsol points that relax a cluster, with the search for lower states (first steps chosen on PET-MAD-S v1.6.0, corrected to them), in our DFT code (50 atoms): 151 s on 16 vCPUs (AMD EPYC).", "rev-vdW-DF2 points that relax a cluster, with the search for lower states (first steps chosen on PET-MAD-S v1.6.0, corrected to them), in our DFT code (50 atoms): 439 s on 16 vCPUs (Intel Xeon).", "HSE06+D3(BJ) single point of a cluster on its slab, with the search for lower states, in our DFT code, 3 runs (49 to 50 atoms): 448 to 1,401 s each on 32 vCPUs (AMD EPYC, AMD EPYC 9755, Intel Xeon).", "r²SCAN+rVV10 single points of a cluster lifted off its slab, with the search for lower states, in our DFT code, 2 runs (2 atoms): 142 to 164 s each on 8 vCPUs (Intel Xeon).", "PBEsol points that relax a cluster, with the search for lower states (first steps chosen on PET-OMat-S v1.0.0, corrected to them), in our DFT code (50 atoms): 104 s on 16 vCPUs (AMD EPYC).", "rev-vdW-DF2 points that relax a cluster, with the search for lower states (first steps chosen on PET-OMat-S v1.0.0, corrected to them), in our DFT code (50 atoms): 270 s on 16 vCPUs (Intel Xeon).", "r²SCAN+rVV10 scan of a sheet's lattice constant in our DFT code (3 atoms): 13 s on 8 vCPUs (AMD EPYC).", "r²SCAN+rVV10 relaxation of a clean slab in our DFT code (48 atoms): 125 s on 16 vCPUs (AMD EPYC).", "test of whether clusters break a slab's bonds, on the learned potential PET-MAD-S v1.6.0 (52 atoms): 144 s on 4 vCPUs (AMD EPYC).", "test of whether clusters break a slab's bonds, on the learned potential PET-OMat-S v1.0.0 (52 atoms): 84 s on 4 vCPUs (AMD EPYC).", "r²SCAN+rVV10 points that relax a cluster, with the search for lower states, in our DFT code (49 atoms): 184 s on 16 vCPUs (AMD EPYC).", "PBEsol scan of a sheet's lattice constant in our DFT code (3 atoms): 12 s on 8 vCPUs (AMD EPYC).", "PBEsol relaxation of a clean slab in our DFT code, 2 runs (48 atoms): 7 to 36 s each on 16 vCPUs (AMD EPYC).", "PBEsol points that relax a cluster, with the search for lower states, in our DFT code (49 atoms): 180 s on 16 vCPUs (AMD EPYC).", "rev-vdW-DF2 scan of a sheet's lattice constant in our DFT code (3 atoms): 16 s on 8 vCPUs (AMD EPYC).", "rev-vdW-DF2 relaxation of a clean slab in our DFT code, 2 runs (48 atoms): 13 to 48 s each on 16 vCPUs (AMD EPYC).", "rev-vdW-DF2 points that relax a cluster, with the search for lower states, in our DFT code (49 atoms): 148 s on 16 vCPUs (AMD EPYC).", "r²SCAN+rVV10 single point of a clean slab, with the search for lower states, in our DFT code (48 atoms): 134 s on 16 vCPUs (AMD EPYC).", "r²SCAN+rVV10 states of a free atom in our DFT code (1 atoms): 39 s on 8 vCPUs (AMD EPYC).", "r²SCAN+rVV10 single point of a clean slab, for its band edges, in our DFT code (48 atoms): 11 s on one H200.", "PBEsol single point of a clean slab, with the search for lower states, in our DFT code (48 atoms): 35 s on 16 vCPUs (AMD EPYC).", "PBEsol states of a free atom in our DFT code (1 atoms): 10 s on 8 vCPUs (AMD EPYC).", "rev-vdW-DF2 single point of a clean slab, with the search for lower states, in our DFT code (48 atoms): 43 s on 16 vCPUs (AMD EPYC).", "rev-vdW-DF2 states of a free atom in our DFT code (1 atoms): 22 s on 8 vCPUs (AMD EPYC).", "HSE06+D3(BJ) single point of a clean slab, with the search for lower states, in our DFT code (48 atoms): 298 s on 32 vCPUs (AMD EPYC).", "HSE06+D3(BJ) states of a free atom in our DFT code (1 atoms): 39 s on 8 vCPUs (Intel Xeon).", "HSE06+D3(BJ) single point of a clean slab, for its band edges, in our DFT code (48 atoms): 9 s on one H200."]}